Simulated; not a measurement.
{"formula": "Fr2LiSbBr6", "space_group": "Fm-3m", "property": "orbital make-up of the electronic states", "method": {"name": "r²SCAN+rVV10, with Löwdin's projections of the states", "program": "our DFT code", "known_error": "In our tests on 61 crystals, our DFT code and VASP agreed within 0.05 eV on a centre and 1 point on a share nine times in ten, but another choice of orbitals often changes a share by 10 to 60% of itself, and typically moves a centre by 0.1 eV, or by 0.3 for an early metal's d and 0.7 for a metal's p."}, "notes": ["Our DFT code projects the states on free atoms' orbitals, made orthogonal by Löwdin's method, and our own script averages over energy, so counts and shares are approximate.", "A shell's centre is the mean energy of the middle 80% of its filled states, over all its element's atoms, and its marks are the means around their 10% and 90% points. Its count includes its share of the bonds, so a formally empty shell has one too.", "Energies are from the valence-band top, and states are counted down to −17 eV. A shell may have gaps between its marks, so its centre is a mean and needn't be a level. Weight in a distant band can pull a mark far out, and the centre too.", "The shares of the highest filled and the lowest empty state are means over any states that are degenerate with them. Those within 0.3 eV can differ, since a flatter band nearby can outweigh that state.", "The rest of the states lies in shells that aren't named, such as most elements' outer s, or in no orbital, as between the atoms. Most metals' empty p shells aren't projected on, so their neighbours' counts and shares take in part of that weight.", "These states are calculated without spin–orbit coupling, which would split Br 4p and Sb 5p.", "The remaining notes are on the crystal's structure and ground state.", "Nearly all the compounds of Fr from which the hull is built are copies of like elements' compounds, so a missing competing phase is likelier than usual.", "The gap of a halide in r²SCAN+rVV10 is typically 25 to 35% too narrow, by our tests."], "structure": {"cell": {"a": 11.047}, "sites": [["Fr", "8c", 0.25, 0.25, 0.25], ["Li", "4a", 0, 0, 0], ["Sb", "4b", 0.5, 0.5, 0.5], ["Br", "24e", 0.2471, 0, 0]], "relaxed_in": "r²SCAN+rVV10", "starting_structure": "a guess, made by putting other elements into another crystal's structure, with its cell estimated from like compounds, by learned potentials and a fit to DFT's volumes"}, "values": {"filled_shells": {"Sb 5s": {"electrons_per_atom": 2.0, "centre_eV": -7.53, "lower_mark_eV": -11.6, "upper_mark_eV": -0.3}, "Sb 5p": {"electrons_per_atom": 2.1, "centre_eV": null, "lower_mark_eV": null, "upper_mark_eV": -3.3}, "Br 4p": {"electrons_per_atom": 5.6, "centre_eV": -1.86, "lower_mark_eV": -3.8, "upper_mark_eV": -0.9}}, "shares_within_0.3_eV_of_the_valence_band_top_percent": {"Br 4p": 77, "Sb 5s": 20, "the rest": 2}, "shares_within_0.3_eV_of_the_conduction_band_bottom_percent": {"Sb 5p": 59, "Br 4p": 19, "the rest": 21}, "shares_of_the_highest_filled_state_percent": {"Br 4p": 78, "Sb 5s": 20, "the rest": 2}, "shares_of_the_lowest_empty_state_percent": {"Sb 5p": 60, "Br 4p": 14, "the rest": 26}}, "ground_state": {"method": "r²SCAN+rVV10", "program": "our DFT code", "energy_above_hull_meV_per_atom": 8, "magnetic_order": "none"}, "notes_on_the_results": {"notes": ["Part of Sb 5p lies far down, among the s bands, which pull its lower mark down to −13.3 eV, and can pull its centre too, which comes out at −4.71 eV, so neither is given as a value."]}, "run_times": {"this_property": ["Our DFT code, r²SCAN+rVV10 single point with density of states (10 atoms, 4×4×4 k-mesh, 9×9×9 k-mesh for the density of states): 10 s on 16 vCPUs (AMD EPYC)."]}}